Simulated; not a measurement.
{"property": "nucleation of a metal on a surface: a small cluster, flat against heaped", "metal": "Nb", "atoms": 2, "substrate": "bare rutile TiO₂(110)", "series": ["Nb clusters on bare rutile TiO₂(110), by the number of atoms", "Clusters of 2 atoms on bare rutile TiO₂(110), by the metal", "Clusters of 2 Nb atoms, by the substrate"], "slab": "The slab was cut from the bulk crystal, with 3 trilayers, of which the lowest is held. Its back has split water, which stands in for the crystal below. Its cell has 126 atoms. Binding on this face swings with the number of layers. The slab's highest filled level lies in its lower half, about 0.3 eV inside the upper half's gap.", "method": "Plane-wave PAW DFT, with a dipole correction, a 2×2 k-mesh and 0.03 eV of Gaussian smearing, from which the energies are extrapolated to none. r²SCAN+rVV10 (cutoff 570 eV) chose the structures. PBEsol (510 eV) and rev-vdW-DF2 (510 eV) relaxed those again wherever they give a value, with no wider search. All are on r²SCAN+rVV10's lattice. HSE06+D3(BJ) (510 eV) gives single points on r²SCAN+rVV10's structures. In the DFT code each final energy had a search for lower electronic states with collinear spins, which doesn't try every magnetic order. There is no spin–orbit, zero-point or thermal term, and no vibrations were calculated. The free atom is in each method's lowest state, which needn't be the real atom's.", "search": "The learned potentials PET-MAD-S v1.6.0 and PET-OMat-S v1.0.0 (with D3) and a third one relaxed 350 random, grown and altered starts, and any that split or came within 4.3 Å of its periodic image was dropped. r²SCAN+rVV10 at 450 eV on a 1×1 k-mesh shifted off Γ began to relax 13 of their low structures, and went on with 7, of which 3 had the full settings. A potential also chose some of the relaxations' steps, but every structure here ends on DFT's own forces (at most 0.06 eV/Å, or 0.08 in the other relaxed methods).", "definitions": "A cluster is heaped if an atom sits on top of others, or stands over 1.2 Å above one and clearly further from the slab, so an upright one counts. Any other is called flat, and can be tilted, puckered or even three-dimensional. Either may be a saddle. One under which a bond of the slab has parted counts apart, as reacted. Reactions, alloying and defects weren't searched for. But for their difference, the energies are of the lower of flat and heaped, and a positive binding is a gain.", "known_errors": "This method missed our own marks against measurements. In r²SCAN+rVV10, dimers' binding on metals had a median error of 47% (0.09 eV; always guessing the measured median gives 34%), too strong in 6 of 14, with the right sign in 10 of 11 changes over 0.1 eV. Lone atoms' binding, nearly all on metals, had a median error of 26% (0.53 eV; always guessing the measured median gives 15%), too strong in 21 of 26, with the right sign in 48 of 62 changes over 0.1 eV. Whether the flat cluster of six is the lower gave the observed wetting in 50 of 59 pairs, and wrongly said 'wets' in 9 and 'does not wet' in 0, while guessing that metals alone are wetted gets 50. No nitride, silica or passivated face was among these. A search of twice the effort from another seed, on 25 random pairs of this sort, ended over 0.1 eV lower for 8 of 129 structures and as much higher for 1 (by at most 1.2 eV, or 11% of that one's binding against free atoms). It found 6 forms that the first hadn't, and missed 3. With a denser mesh (and a metal one layer thicker) or a wider sheet, the binding per atom of 12 clusters of four against free atoms moved by at most 0.09 eV (2%). Heaped less flat moved by at most 0.11 eV (10% of its mean size), but for one case whose new search missed the lowest heap, by 2.0 eV.", "doubts": ["Some of these results are doubtful; see the notes after them."], "energies_eV": {"binding per atom, against lone adatoms": {"r²SCAN+rVV10": 0.36, "HSE06+D3(BJ)": 0.7}, "binding of the last atom, against a lone adatom": {"r²SCAN+rVV10": 0.73, "HSE06+D3(BJ)": 1.4}, "energy per atom over the bulk metal": {"r²SCAN+rVV10": 1.67, "PBEsol": 1.75, "rev-vdW-DF2": 1.69}, "binding per atom, against free atoms": {"r²SCAN+rVV10": 5.09, "PBEsol": 5.96, "rev-vdW-DF2": 5.65, "HSE06+D3(BJ)": 4.88}}, "agreement_on_the_sign": {"binding per atom, against lone adatoms": "all 2 methods agree"}, "changes_of_form": ["The methods' values for the flat cluster are of unlike magnetic states, whose atoms' moments sum to 3.4 μB in r²SCAN+rVV10, 0.4 μB in PBEsol, 0.4 μB in rev-vdW-DF2 and 3.6 μB in HSE06+D3(BJ)."], "forms_not_found": {"heaped": "Of the heaped structures that r²SCAN+rVV10 followed, 2 became flat."}, "reacted_over_the_lowest_intact_in_r²SCAN+rVV10_eV": -1.7, "structures_in_r²SCAN+rVV10": {"surface_cell_ang": [[10.97, 0.0], [3.31, 10.46]], "flat": {"shape": "a line", "raised_atoms": 0, "distances_between_neighbours_ang": [2.8], "each_atom's_nearest_in_the_slab_ang": ["O 2.01, O 2.15, O 2.16", "O 2.01, O 2.15, O 2.15"], "heights_over_the_clean_slab's_highest_atom_but_H_ang": [0.6, 0.6], "largest_move_of_a_slab_atom_but_H_ang": 0.42, "bader_charge_e": 2.1, "atoms'_Hirshfeld_moments_muB": [1.7, 1.7], "moment_of_the_cell_muB": 5.6, "work_function_eV": 3.94, "binding_within_the_cluster_lifted_off_and_frozen_eV": 1.82, "binding_of_that_frozen_cluster_to_the_slab_eV": 8.36, "distance_to_its_periodic_image_ang": 9.6, "atoms_from_its_middle_ang": ["Nb -0.83 1.13 0.00", "Nb 0.83 -1.13 0.00"], "nearest_slab_atoms_ang": ["O -0.76 1.04 -2.01", "O 0.76 -1.04 -2.01", "O 2.85 -1.57 -0.60", "O 0.64 -3.19 -0.60", "O -2.85 1.58 -0.60", "O -0.64 3.19 -0.60", "Ti -1.26 -0.92 -1.89", "Ti 1.26 0.93 -1.89", "Ti 1.98 -2.71 -2.07", "Ti -1.99 2.71 -2.07"]}, "reacted": {"shape": "a line", "distances_between_neighbours_ang": [2.78], "each_atom's_nearest_in_the_slab_ang": ["O 1.95, O 1.99, O 2.10, O 2.15", "O 1.91, O 2.00, O 2.10, O 2.13"], "heights_over_the_clean_slab's_highest_atom_but_H_ang": [0.3, 0.62], "slab_bonds_parted": {"O–Ti": 4}, "largest_move_of_a_slab_atom_but_H_ang": 3.3, "bader_charge_e": 3.35, "atoms'_Hirshfeld_moments_muB": [0.2, 0.1], "moment_of_the_cell_muB": 2.4, "work_function_eV": 4.05, "distance_to_its_periodic_image_ang": 8.8, "atoms_from_its_middle_ang": ["Nb 0.38 -1.33 -0.16", "Nb -0.38 1.33 0.16"], "nearest_slab_atoms_ang": ["O -0.04 -0.14 1.33", "O 2.19 -0.97 -0.92", "O -2.27 1.65 -0.43", "O -0.14 1.34 -1.93", "O 1.22 -3.23 -0.49", "O -0.13 3.35 -0.45", "O -1.12 -2.38 -1.27", "Ti -1.11 -0.33 -2.02", "Ti -1.40 2.93 -2.01", "Ti 1.80 0.84 -1.69", "Ti 2.48 -2.67 -1.89", "Ti 0.04 -4.32 -1.54"]}}, "states_in_HSE06+D3(BJ)": {"flat": {"moment_of_the_cell_muB": 5.5, "work_function_eV": 3.61}, "clean slab": {"band_edges_from_the_vacuum_on_a_2x2_mesh_through_Gamma_eV": [-8.27, -4.88]}}, "lone_adatom": {"binding_against_the_free_atom_eV": {"r²SCAN+rVV10": 4.73, "HSE06+D3(BJ)": 4.18}, "in_r²SCAN+rVV10": {"each_atom's_nearest_in_the_slab_ang": ["O 1.86, O 1.86, O 2.04"], "heights_over_the_clean_slab's_highest_atom_but_H_ang": [0.71], "largest_move_of_a_slab_atom_but_H_ang": 0.56, "bader_charge_e": 1.68, "atoms'_Hirshfeld_moments_muB": [0.8], "moment_of_the_cell_muB": 1.6, "work_function_eV": 4.21}}, "free_atom's_unpaired_electrons": {"r²SCAN+rVV10": 5.0, "PBEsol": 5.0, "rev-vdW-DF2": 5.0, "HSE06+D3(BJ)": 5.0}, "bulk_metal_cohesive_energy_eV": {"r²SCAN+rVV10": 6.76, "PBEsol": 7.7, "rev-vdW-DF2": 7.34}, "clean_slab_in_r²SCAN+rVV10": {"band_edges_from_the_vacuum_on_a_2x2_mesh_through_Gamma_eV": [-7.53, -5.3]}, "notes_on_the_results": {"doubts": ["With 1 and 2 Nb a reacted structure lies lower in r²SCAN+rVV10, so the intact ones that the energies use are only metastable.", "The program questioned the state or energy of the lone adatom in HSE06+D3(BJ) (changed_filling, excitonic_instability), the flat cluster in HSE06+D3(BJ) (excitonic_instability), the free atom in PBEsol (fractionally_occupied_shell) and the free atom in rev-vdW-DF2 (fractionally_occupied_shell)."]}, "run_times": ["relaxations with a learned potential, and not DFT, 5 runs (127 to 128 atoms): 1 to 17 s each on one shared H100.", "search for a cluster's structures on the learned potential PET-MAD-S v1.6.0, 2 runs (127 to 128 atoms): 362 to 791 s each on 8 vCPUs (Intel Xeon).", "search for a cluster's structures on the learned potential PET-OMat-S v1.0.0, 2 runs (127 to 128 atoms): 483 to 1,046 s each on 8 vCPUs (AMD EPYC).", "r²SCAN+rVV10 points of a first look at a cluster, in the DFT code, 10 runs (127 to 128 atoms): 15 to 24 s each on one H100.", "r²SCAN+rVV10 points of a first look at a cluster (first steps chosen on PET-MAD-S v1.6.0, corrected to them), in the DFT code, 7 runs (127 to 128 atoms): 26 to 34 s each on one H100.", "r²SCAN+rVV10 points of a first look at a cluster (first steps chosen on PET-OMat-S v1.0.0, corrected to them), in the DFT code, 7 runs (127 to 128 atoms): 24 to 40 s each on one H100.", "r²SCAN+rVV10 points that relax a cluster, in the DFT code, 4 runs (127 to 128 atoms): 20 to 45 s each on one H100.", "r²SCAN+rVV10 points that relax a cluster (first steps chosen on PET-OMat-S v1.0.0, corrected to them), in the DFT code, 5 runs (127 to 128 atoms): 17 to 112 s each on one H100.", "r²SCAN+rVV10 points that relax a cluster (first steps chosen on PET-MAD-S v1.6.0, corrected to them), in the DFT code, 2 runs (127 to 128 atoms): 23 to 34 s each on one H100.", "r²SCAN+rVV10 points that relax a cluster, with the search for lower states, in the DFT code, 2 runs (127 to 128 atoms): 60 to 61 s each on one H100.", "r²SCAN+rVV10 points that relax a cluster, with the search for lower states (first steps chosen on PET-OMat-S v1.0.0, corrected to them), in the DFT code, 2 runs (128 atoms): 107 to 122 s each on one H100.", "PBEsol points that relax a cluster, with the search for lower states, in the DFT code, 3 runs (127 to 128 atoms): 30 to 89 s each on one H100.", "rev-vdW-DF2 points that relax a cluster, with the search for lower states, in the DFT code, 3 runs (127 to 128 atoms): 33 to 89 s each on one H100.", "HSE06+D3(BJ) single point of a cluster on its slab, with the search for lower states, in the DFT code, 2 runs (127 to 128 atoms): 191 to 326 s each on one H100.", "r²SCAN+rVV10 single points of a cluster lifted off its slab, with the search for lower states, in the DFT code (2 atoms): 16 s on one H100.", "r²SCAN+rVV10 relaxation of a clean slab (126 atoms): 274 s on 16 vCPUs (AMD EPYC).", "test of whether clusters break a slab's bonds, on the learned potential PET-MAD-S v1.6.0 (130 atoms): 261 s on 4 vCPUs (Intel Xeon).", "test of whether clusters break a slab's bonds, on the learned potential PET-OMat-S v1.0.0 (130 atoms): 316 s on 4 vCPUs (AMD EPYC).", "drawing of a cluster's random starts, 14 runs (127 to 132 atoms): 2 to 5 s each on 4 vCPUs (AMD EPYC, Intel Xeon).", "r²SCAN+rVV10 points that relax a cluster, with the search for lower states (first steps chosen on PET-MAD-S v1.6.0, corrected to them), in the DFT code (127 atoms): 133 s on one H100.", "PBEsol relaxation of a clean slab, 2 runs (126 atoms): 44 to 120 s each on 16 vCPUs (AMD EPYC).", "rev-vdW-DF2 relaxation of a clean slab, 2 runs (126 atoms): 45 to 141 s each on 16 vCPUs (AMD EPYC).", "r²SCAN+rVV10 single point of a clean slab, with the search for lower states, in the DFT code (126 atoms): 204 s on 16 vCPUs (AMD EPYC).", "r²SCAN+rVV10 states of a free atom in the DFT code (1 atoms): 95 s on 8 vCPUs (AMD EPYC).", "r²SCAN+rVV10 relaxation of a bulk metal in the DFT code (1 atoms): 14 s on 8 vCPUs (AMD EPYC).", "r²SCAN+rVV10 single point of a clean slab, for its band edges, in the DFT code (126 atoms): 11 s on one H200.", "PBEsol single point of a clean slab, with the search for lower states, in the DFT code (126 atoms): 107 s on 16 vCPUs (AMD EPYC).", "PBEsol states of a free atom in the DFT code (1 atoms): 17 s on 8 vCPUs (AMD EPYC).", "PBEsol relaxation of a bulk metal in the DFT code (1 atoms): 14 s on 8 vCPUs (AMD EPYC).", "rev-vdW-DF2 single point of a clean slab, with the search for lower states, in the DFT code (126 atoms): 108 s on 16 vCPUs (AMD EPYC).", "rev-vdW-DF2 states of a free atom in the DFT code (1 atoms): 48 s on 8 vCPUs (AMD EPYC).", "rev-vdW-DF2 relaxation of a bulk metal in the DFT code (1 atoms): 13 s on 8 vCPUs (AMD EPYC).", "HSE06+D3(BJ) single point of a clean slab, with the search for lower states, in the DFT code (126 atoms): 60 s on one H200.", "HSE06+D3(BJ) states of a free atom in the DFT code (1 atoms): 251 s on 8 vCPUs (AMD EPYC).", "HSE06+D3(BJ) single point of a clean slab, for its band edges, in the DFT code (126 atoms): 9 s on one H200."]}